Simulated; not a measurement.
{"formula": "YAu3F12", "space_group": "R-3c", "property": "effective masses", "method": {"name": "r²SCAN without spin–orbit coupling or phonons, as the bare bands' conductivity masses, averaged over each edge's carriers at 300 K", "program": "The DFT code and BoltzTraP2 26.3.1"}, "notes": ["A carrier's mass is the harmonic mean over directions.", "The distance to the next band is the least at one k-point, among the states within 0.1 eV of the edge.", "A density-of-states mass gives the effective density of states at 300 K, and can lie under the conductivity mass where a band isn't parabolic.", "Spin–orbit coupling on its heavy atoms can change the masses markedly.", "The remaining notes are on the crystal's structure and ground state.", "In our tests on compounds of Rh, Ir, Pd, Pt or Au with oxygen or a halogen, the gap in r²SCAN was typically 30 to 50% narrower than HSE06's, which may itself be too wide.", "With spin–orbit coupling a gap in r²SCAN is usually too narrow, so it needn't be nearer the real one than the gap without."], "caution": "Some of these results are doubtful; see the notes after them.", "structure": {"cell": {"a": 10.261, "c": 16.02}, "sites": [["Y", "6a", 0, 0, 0.25], ["Au", "18e", 0.4143, 0, 0.25], ["F", "18e", 0.2239, 0, 0.25], ["F", "18e", 0.5998, 0, 0.25], ["F", "36f", 0.0138, 0.1593, 0.8563]], "relaxed_in": "r²SCAN", "starting_structure": "a guess, made by putting other elements into another crystal's structure, and relaxing or resizing it with learned potentials"}, "values": {"electron_mass_mₑ": 4.2, "electron_masses_by_direction_mₑ": {"in the ab plane": 4.1, "along c": 4.5}, "electron_density_of_states_mass_mₑ": 3.4, "effective_density_of_conduction_states_at_300_K_per_cm3": 1.6e+20, "conduction_bottom_at": "Γ", "distance_to_the_next_conduction_band_eV": 0.03, "hole_mass_mₑ": 12, "hole_masses_by_direction_mₑ": {"in the ab plane": 16, "along c": 8.0}, "hole_density_of_states_mass_mₑ": 15, "effective_density_of_valence_states_at_300_K_per_cm3": 1.4e+21, "valence_top_at": "Γ", "distance_to_the_next_valence_band_eV": 0.0}, "ground_state": {"method": "r²SCAN", "program": "dft", "energy_above_hull_meV_per_atom": 3, "magnetic_order": "none"}, "notes_on_the_results": {"notes": ["The remaining notes are on the crystal's structure and ground state.", "The ground state's band edges weren't searched for again with spin–orbit coupling, so its gap with that may be too wide."], "on_the_method": {"known_error": "We have no test on bands as narrow as its electrons' and holes', whose masses depend strongly on the functional, and whose real carriers often hop as small polarons."}}, "run_times": {"this_property": ["r²SCAN single point with band energies, 5 runs (32 atoms, 3×3×3 k-mesh): from 13 s (bands at 19 k-points) to 62 s (bands at 320 k-points) on 16 vCPUs (AMD EPYC), summing to 2.9 min.", "BoltzTraP2, band interpolation and Boltzmann transport (32 atoms, 18 bands, 172 irreducible k-points): 6 s on 4 vCPUs (AMD EPYC).", "Together these used 46 vCPU-minutes."]}}